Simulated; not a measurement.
{"material": "amorphous Mg₆₁Si₃₉ oxide", "family": "silicate, aluminate and oxynitride glasses", "design": {"Al": 0, "Mg": 61, "Sr": 0, "La": 0, "Y": 0, "Sc": 0, "Ta": 0, "Ti": 0, "nitrogen": 0}, "nominal_atomic_percent": {"Mg": 25.52, "Si": 16.32, "O": 58.16}, "method": "One small cell of this glass, which a learned potential quenched from the melt. r²SCAN in the DFT code relaxed the atoms without spin, in a cell whose volume the potential had set, and HSE06 was run on the result. A gap lies between a cell's highest filled and lowest empty levels at Γ, so tail and defect states count. The formation energy is from the elements' crystals and O₂ and N₂ molecules, with no correction. The quench is many orders of magnitude faster than any real melt's, and the glass has no hydrogen or pores, so a deposited film may be denser or lighter. This composition may crystallise or unmix when it is really melted.", "check_against_measurements": "None of these values has been checked against measurements.", "atoms_in_the_cell": {"Mg": 20, "O": 46, "Si": 13}, "shows_crystalline_order": false, "formation_energy_ev_per_atom": -2.921, "r2scan_gap_ev": 4.227, "hse06_gap_ev": 5.332, "relaxation": {"converged": true, "steps": 5, "energy_change_ev": -0.062, "largest_force_left_ev_per_angstrom": 0.028}, "structure_from_the_learned_potential": {"cubic_cell_side_angstrom": 9.87, "positions_angstrom": {"Mg": [[7.47, 5.69, 5.415], [0.814, 7.789, 8.238], [3.103, 2.336, 0.932], [5.3, 4.246, 0.495], [9.483, 6.723, 3.23], [3.17, 6.721, 7.087], [5.584, 2.958, 5.351], [6.274, 1.384, 2.667], [0.057, 4.082, 3.441], [0.999, 0.566, 9.291], [8.319, 0.221, 7.378], [1.627, 9.813, 5.778], [8.082, 3.194, 7.418], [5.745, 7.38, 2.324], [1.415, 9.711, 2.748], [5.611, 8.527, 7.199], [7.889, 1.899, 0.327], [7.691, 6.641, 8.689], [3.058, 3.246, 6.668], [4.339, 4.93, 3.328]], "O": [[5.878, 5.478, 1.93], [5.533, 8.815, 3.909], [9.301, 7.5, 9.57], [1.265, 6.603, 6.747], [4.873, 1.692, 3.954], [6.945, 8.512, 8.698], [8.779, 5.486, 7.44], [5.02, 0.07, 8.673], [7.258, 8.227, 1.241], [2.504, 1.647, 5.499], [2.709, 8.988, 4.055], [4.213, 6.779, 3.694], [0.233, 0.138, 4.453], [9.111, 0.24, 0.324], [2.31, 9.557, 0.748], [2.806, 7.863, 8.644], [3.418, 4.351, 1.496], [9.145, 2.389, 3.4], [9.806, 8.342, 2.183], [1.226, 5.4, 2.651], [3.56, 3.701, 4.638], [7.016, 1.754, 8.348], [2.483, 1.8, 2.751], [4.017, 8.152, 6.072], [4.771, 8.287, 0.71], [6.569, 4.121, 6.606], [6.426, 4.328, 4.092], [6.36, 0.653, 0.912], [8.571, 1.783, 6.002], [1.811, 2.352, 9.295], [7.757, 7.414, 4.236], [7.611, 0.384, 3.836], [4.06, 5.0, 7.303], [8.48, 5.148, 2.585], [7.078, 9.201, 6.121], [6.217, 5.244, 8.993], [4.694, 2.555, 9.621], [6.199, 6.605, 6.818], [1.302, 4.883, 9.86], [1.105, 4.038, 7.327], [9.193, 3.089, 9.098], [2.686, 6.883, 1.127], [0.503, 9.608, 7.549], [9.614, 5.175, 5.072], [4.733, 2.173, 7.012], [6.853, 3.118, 1.686]], "Si": [[8.949, 1.248, 4.491], [0.277, 5.349, 6.595], [4.028, 8.179, 4.442], [7.033, 4.49, 2.575], [2.128, 5.384, 1.336], [6.078, 9.171, 0.072], [0.836, 3.604, 8.959], [5.35, 1.672, 8.415], [3.286, 2.105, 4.141], [8.866, 8.561, 0.879], [3.138, 8.212, 0.318], [5.674, 5.196, 7.463], [7.073, 8.856, 4.564]]}}, "structure_relaxed_by_dft": {"cubic_cell_side_angstrom": 9.87, "positions_angstrom": {"Mg": [[7.454, 5.689, 5.432], [0.831, 7.779, 8.218], [3.091, 2.329, 0.932], [5.273, 4.257, 0.491], [9.446, 6.729, 3.177], [3.208, 6.716, 7.064], [5.612, 2.951, 5.362], [6.25, 1.324, 2.685], [0.06, 4.074, 3.443], [1.005, 0.551, 9.282], [8.316, 0.188, 7.373], [1.65, 9.817, 5.789], [8.077, 3.134, 7.406], [5.792, 7.365, 2.34], [1.419, 9.721, 2.756], [5.618, 8.53, 7.187], [7.871, 1.891, 0.337], [7.721, 6.648, 8.778], [3.063, 3.253, 6.659], [4.315, 4.946, 3.332]], "O": [[5.871, 5.451, 1.957], [5.545, 8.85, 3.883], [9.344, 7.537, 9.576], [1.296, 6.602, 6.704], [4.864, 1.721, 3.953], [6.947, 8.508, 8.682], [8.786, 5.596, 7.445], [5.01, 0.057, 8.673], [7.284, 8.207, 1.222], [2.496, 1.66, 5.499], [2.739, 9.026, 4.023], [4.247, 6.794, 3.698], [0.258, 0.132, 4.476], [9.121, 0.265, 0.339], [2.32, 9.552, 0.726], [2.826, 7.836, 8.636], [3.395, 4.357, 1.489], [9.17, 2.381, 3.407], [9.818, 8.363, 2.19], [1.224, 5.407, 2.665], [3.55, 3.717, 4.645], [7.0, 1.729, 8.356], [2.475, 1.822, 2.756], [4.017, 8.189, 6.057], [4.782, 8.255, 0.706], [6.582, 4.116, 6.642], [6.45, 4.313, 4.113], [6.363, 0.624, 0.917], [8.568, 1.756, 6.0], [1.777, 2.364, 9.307], [7.729, 7.406, 4.2], [7.637, 0.377, 3.828], [4.067, 4.975, 7.324], [8.473, 5.124, 2.554], [7.084, 9.19, 6.103], [6.21, 5.274, 9.005], [4.683, 2.548, 9.622], [6.142, 6.597, 6.784], [1.265, 4.9, 9.868], [1.077, 4.045, 7.332], [9.156, 3.128, 9.095], [2.667, 6.898, 1.141], [0.512, 9.6, 7.543], [9.585, 5.125, 5.094], [4.729, 2.166, 7.006], [6.828, 3.091, 1.712]], "Si": [[8.968, 1.24, 4.49], [0.265, 5.371, 6.597], [4.046, 8.209, 4.43], [7.028, 4.462, 2.592], [2.111, 5.394, 1.335], [6.081, 9.154, 0.061], [0.81, 3.62, 8.965], [5.331, 1.659, 8.412], [3.277, 2.127, 4.146], [8.888, 8.585, 0.885], [3.145, 8.205, 0.305], [5.678, 5.2, 7.473], [7.079, 8.859, 4.547]]}}, "run_times": ["a learned potential's quench at 7 K/ps in LAMMPS, 4 melts to a run, 4 runs (399 atoms): 5,058 to 5,168 s each on 4 vCPUs (Intel Xeon).", "a learned potential's quench of 6 small cells in LAMMPS (79 atoms): 340 s on 4 vCPUs (Intel Xeon).", "r²SCAN relaxation, 6 runs (79 to 81 atoms): 20 to 86 s each on 16 vCPUs (Intel Xeon).", "r²SCAN single point, 6 runs (79 to 81 atoms): 11 to 31 s each on 16 vCPUs (Intel Xeon).", "HSE06 single point, 6 runs (79 to 81 atoms): 48 to 131 s each on 16 vCPUs (Intel Xeon)."]}